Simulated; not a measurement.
{"capacitor": "A film of polar (Pca2₁) Hf₀.₅Zr₀.₅O₂ (001), 8 cation planes thick, at the polar bulk's lattice, between W(110) electrodes, polarised upwards, with one O moved from the film's outermost layer into the electrode at the bottom face", "model": "It's a periodic stack at 0 K, which starts as one domain with abrupt, coherent interfaces, though the search may move their outermost anions. One slab of the electrode joins the film's top to the next image's bottom, which shorts the capacitor. The cell's area is 79.2 Å², each plane has 6 of the film's cations, and the electrodes are strained onto it. The alloy is one ordered arrangement, with the same composition in every layer, so its gap can differ from a random alloy's. Unless a change is named, the film starts stoichiometric, with each face ending in half of a plane of O, one for each outermost cation. Polarisation is counted from the cubic fluorite's, with every O kept between its two planes of cations.", "method": "Plane-wave PAW DFT in VASP 6.6.1 at 520 eV, with 2 irreducible k-points, Gaussian smearing of 0.15 eV and no spin. For each face the learned potential PET-MAD proposed structures, from a basin-hopping search of the registry and the outermost atoms' places, at one orientation of the electrode. Where it found several low ones, they were ranked by three DFT steps each, in a film of 6 cation planes whose middle was held as in the bulk. The whole stack's atoms and its third cell vector were then relaxed in r²SCAN+rVV10, with PET-MAD proposing the steps. Every other method is a single point on that structure. In that relaxed stack PET-MAD tried 18 anions to take and 24 places for the atom. After three DFT steps its best starts had -0.14 eV (where the defect left its sort of site) and 0.00 eV over the one that was relaxed in r²SCAN+rVV10, as a neutral cell. The defect repeats every 79 Å² (1.3×10¹⁴ cm⁻²), with its nearest image 5.2 Å away. A defect can trade electrons with the electrodes, and a charged one is then a sheet of charge, which can cost more than a dilute one would. No atom enters or leaves the cell. Where atoms took each other's sites, the defect is given where it ended. The emptied site is carried with the cation planes beside it. The bands' shifts are those of the electrostatic potential at the cations. A barrier is the distance from the Fermi level to the film's band edge, extrapolated to its outermost cations along the straight line of the electrostatic potential at its middle's atoms, whose slope is the field. In a polar (001) fluorite that line is fitted with a tail from each face, which falls to 31% a plane, so its field is the one that the middle would have without the faces' distortions. r²SCAN+rVV10's edges are those of a crystal that repeats the film's middle, on a Γ-centred mesh and without spin–orbit coupling. A layer's offset is null where it lacks a fifth or more of the bulk's anions. The outermost layer has the O on both sides of the outermost cations.", "known_errors": "Against measurements of which electrode takes more oxygen from Hf₀.₅Zr₀.₅O₂, three of four pairs are in the right order, which just misses our mark. TiN rightly comes before RuO₂, Mo and Pt, but W wrongly comes after Pt, by 0.3 eV (9%). Faces of nearly the same energy can have very different barriers, and the search can miss a lower one. Between HfO₂, Hf₀.₅Zr₀.₅O₂ and ZrO₂ on one electrode, beyond the usual shift between those films, 30% of the barriers differed by over 0.25 eV (14% of their mean), and the worst by 2.5 eV, which can reverse the change on switching. So such a difference may come from the face that was found, and not from the film or electrode.", "numerical_checks": "The relaxation took 7 DFT points, and left a largest force of 0.028 eV/Å. A single point with spin ended with no moment over 0.05 µB.", "the_film's_bulk": {"lattice": "stress-free", "atoms_in_its_cell": 12, "that_cell's_r²SCAN+rVV10_edges_A": [5.245, 5.035, 5.057], "angles_deg": [90.0, 90.0, 90.0], "gaps_eV": {"r²SCAN+rVV10": 4.59, "PBEsol": 4.03, "LDA": 3.97, "RPBE": 4.14, "TASK": 5.33, "HSE06": 5.75}, "the_polar_phase's_r²SCAN+rVV10_polarisation_across_the_film_uC_per_cm2": 54.7, "its_PBEsol_optical_permittivity": 5.22}, "the_electrodes": {"crystal": "bcc W", "face": "W(110)", "r²SCAN+rVV10_bulk_a_b_c_A": [3.153, 3.153, 3.153], "principal_strains_to_fit_the_film_percent": [2.1, 0.3], "atomic_planes": 5, "atoms_in_its_first_plane": {"W": 11}}, "energy_to_make_it_eV": {"r²SCAN+rVV10": 3.92, "PBEsol": 3.55, "LDA": 3.4, "RPBE": 3.79, "the_methods_agree_in_sign": "yes", "PBEsol_on_a_finer_k-mesh": 3.52}, "without_the_defect": {"outcome": "It stays polar, with 107% of the bulk's polarisation across its middle.", "r²SCAN+rVV10_barriers_at_the_bottom_and_top_eV": {"for_electrons": [1.56, 2.04], "for_holes": [3.06, 2.58]}, "r²SCAN+rVV10_upward_field_MV_per_cm": 2.7}, "r²SCAN+rVV10_surroundings": {"the_emptied_site": {"height_above_the_bottom_cation_plane_A": -1.15, "its_nearest_atoms_before_A": "W 2.06; Hf 2.16; W 2.22; Zr 2.26; O 2.56; O 2.61; O 2.65; O 2.91", "and_after_A": "W 1.93; Hf 2.17; O 2.32; Zr 2.35; W 2.49; O 2.52; O 2.56; O 2.63"}, "the_moved_or_added_atom": {"height_above_the_bottom_cation_plane_A": -3.44, "its_nearest_atoms_A": "W 1.98; W 2.01; W 2.03; W 2.04; W 2.50; W 2.81", "Bader_charge_e": -1.19, "depth_past_the_electrode's_first_plane_of_metal_A": 0.65}, "electrons_that_the_electrode's_own_atoms_gain_at_the_bottom_and_top_by_Bader": [-0.18, -0.05], "cation_planes_from_the_bottom": {"height_A": [0.0, 2.5, 5.03, 7.55, 10.07, 12.59, 15.1, 17.59], "cations'_offset_above_their_layer's_anions_A": [null, 0.3, 0.31, 0.31, 0.31, 0.32, 0.32, null], "that_offset_in_the_bulk_A": [0.29, 0.29, 0.29, 0.29, 0.29, 0.29, 0.29, 0.29], "states_at_the_Fermi_level_per_eV_and_cation": [0.12, 0.0076, 0.0004, 2.9e-05, 5.1e-05, 0.0006, 0.0082, 0.21], "cations'_mean_Bader_charge_e": [2.41, 2.67, 2.67, 2.67, 2.67, 2.67, 2.66, 2.28], "that_offset_without_the_defect_A": [null, 0.29, 0.31, 0.31, 0.31, 0.32, 0.32, null], "the_defect's_shift_of_the_bands_against_the_Fermi_level_eV": [0.04, -0.02, -0.04, -0.02, -0.01, -0.01, 0.0, 0.01]}}, "r²SCAN+rVV10_structure": {"formula": "O96Hf24Zr24W55", "cell_A": [[5.245, 0.0, 0.0], [0.005, 15.105, 0.0], [-0.204, 3.691, 31.781]], "only_these_atoms_are_printed": "those within 4.5 Å of the defect", "the_emptied_site_x_y_z_A": [0.65, 13.42, -1.15], "atoms_x_y_z_A": "W 1.92 11.33 -7.26; W 1.48 14.10 -7.22; W 4.31 12.72 -7.22; W 0.47 11.94 -5.15; W 0.95 9.27 -5.02; W 2.95 13.44 -5.01; W 0.05 14.84 -5.00; W 2.42 1.03 -5.00; W 3.32 10.65 -4.99; O 0.67 12.99 -3.44; W 4.76 9.96 -2.92; W 3.94 0.52 -2.83; W 1.83 11.42 -2.83; W 1.01 1.80 -2.72; W 4.06 12.69 -2.66; W 1.65 14.42 -2.47; O 1.30 9.91 -1.54; O 3.40 14.24 -1.28; Hf 5.14 0.01 -0.01; Zr 2.54 12.69 0.03; Hf 5.14 10.05 0.07; O 3.44 1.00 0.68; O 3.44 11.00 0.69; O 0.82 11.70 0.74; O 0.81 1.60 0.78; O 1.44 14.12 1.13; O 4.12 13.66 1.17; Hf 0.23 12.73 2.50"}, "run_times": ["r²SCAN+rVV10 relaxation of the film's bulk crystal in VASP (12 atoms): 974 s on 32 vCPUs (AMD EPYC).", "r²SCAN+rVV10, PBEsol, LDA, RPBE, TASK band edges of the film's bulk crystal in VASP (12 atoms): 110 s on 32 vCPUs (AMD EPYC).", "HSE06 band edges of the film's bulk crystal in VASP (12 atoms): 2,856 s on 32 vCPUs (AMD EPYC).", "r²SCAN+rVV10 Berry phases and PBEsol optical permittivity of the film's bulk crystal in VASP (12 atoms): 1,084 s on 32 vCPUs (AMD EPYC).", "r²SCAN+rVV10 relaxation of an electrode's bulk crystal in VASP (2 atoms): 181 s on 16 vCPUs (AMD EPYC).", "search for an interface's structure with the learned potential PET-MAD, 2 runs (127 atoms): 578 to 656 s each on 32 vCPUs (Intel Xeon).", "first relaxation of a capacitor with the learned potential PET-MAD, 8 runs (163 to 199 atoms): 20 to 67 s each on 8 vCPUs (AMD EPYC).", "r²SCAN+rVV10 relaxation of a capacitor in VASP, with steps from PET-MAD, 11 runs (163 to 199 atoms): 1,349 to 3,618 s each on 32 vCPUs (AMD EPYC, Intel Xeon).", "search for a defect's site with the learned potential PET-MAD, 2 runs (199 atoms): 347 to 411 s each on 32 vCPUs (AMD EPYC).", "r²SCAN+rVV10 single point of a capacitor in VASP, with Bader charges by critic2, 2 runs (199 atoms): 1,997 to 2,313 s each on 32 vCPUs (AMD EPYC).", "PBEsol, LDA, RPBE single points of a capacitor in VASP, 2 runs (199 atoms): 1,621 to 1,931 s each on 32 vCPUs (AMD EPYC).", "PBEsol single point of a capacitor in VASP, 2 runs (199 atoms): 1,720 to 2,415 s each on 32 vCPUs (AMD EPYC, Intel Xeon).", "r²SCAN+rVV10 single point of a capacitor with spin in VASP, 2 runs (199 atoms): 2,469 to 4,266 s each on 32 vCPUs (AMD EPYC).", "tighter r²SCAN+rVV10 single point of a capacitor with spin in VASP (199 atoms): 4,264 s on 32 vCPUs (AMD EPYC).", "TASK single point of a capacitor in VASP (199 atoms): 2,053 s on 32 vCPUs (AMD EPYC).", "r²SCAN+rVV10 band edges and Berry phase of a crystal that repeats the film's middle in VASP (12 atoms): 81 s on 32 vCPUs (AMD EPYC)."]}